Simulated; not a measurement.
{"series": "Diffusion of Ti along the Σ5 (210)[001] symmetric tilt boundary of metals", "what_changes": "the host", "about": "These values are gathered from the members' own records, and the series may have further members that aren't given here. A pair of members is compared in the methods that have both. The methods disagree on it if two put it in opposite orders, each by more than any stated margin, and it's otherwise too close to tell if one is within that margin. Signs are counted likewise. A percentage is null where the mean size is within the margin. Agreement between methods doesn't show that they're right.", "quantities": [{"quantity": "activation energy in the easiest direction, in eV", "methods_and_checks": [{"for": ["Al (fcc)", "Cu (fcc)", "Mo (bcc)", "Rh (fcc)", "W (bcc)", "Ir (fcc)"], "about": "r²SCAN forms and saddles in the DFT code, from a learned potential's search, with the other methods as single points on those structures, scaled to their own lattices. They're at 0 K, with one defect in a small periodic cell. Each activation energy counts from the lowest state in its own cell, so a boundary that binds the mover can have a higher one than the crystal and still carry more. H, B, C, N and O were made to travel only as interstitials. This sort missed its lab check, of activation energies in metals. Differences between guests in one metal were off by 0.41 eV, or 148% of their measured size. Differences between metals' self-diffusion were off by 0.50 eV, or 54% of their measured size. Most guests' measurements are of the triple product, which includes segregation, and were compared with the route's top over the guest in the perfect crystal. The median of three of our higher-energy boundaries stood for a polycrystal. Each was taken in its easiest direction, though a real polycrystal needs the harder ones too."}, {"for": ["Pt (fcc)"], "about": "Each activation energy counts from the lowest state in its own cell, so a boundary that binds the mover can have a higher one than the crystal and still carry more. H, B, C, N and O were made to travel only as interstitials. This sort missed its lab check, of activation energies in metals. Differences between guests in one metal were off by 0.41 eV, or 148% of their measured size. Differences between metals' self-diffusion were off by 0.50 eV, or 54% of their measured size. Most guests' measurements are of the triple product, which includes segregation, and were compared with the route's top over the guest in the perfect crystal. The median of three of our higher-energy boundaries stood for a polycrystal. Each was taken in its easiest direction, though a real polycrystal needs the harder ones too."}], "members": [{"member": "Al (fcc)", "note": "For Ti in place of Al, with one Al vacancy, at the boundary: its highest hop along [001] moves 4 atoms at once, by 7.1 Å in all, in a cell only 8.9 Å wide, so its barrier may depend on that width.", "r²SCAN": 1.52, "PBEsol": 1.3, "RPBE": 1.23}, {"member": "Cu (fcc)", "r²SCAN": 1.03, "PBEsol": 1.02, "RPBE": 0.85}, {"member": "Mo (bcc)", "r²SCAN": 2.47, "PBEsol": 2.52, "RPBE": 2.33}, {"member": "Rh (fcc)", "r²SCAN": 2.0, "PBEsol": 2.07, "RPBE": 1.83}, {"member": "W (bcc)", "note": "For Ti in place of W, with one W vacancy, at the boundary: in this narrow cell it can travel through its periodic image, by a closed row of displaced atoms or by leaving a part of itself behind, which is no lone defect's route. Such forms, and the hops whose proposed paths do so, were set aside. For Ti as an interstitial, or on a site beside an interstitial W atom, at the boundary: in this narrow cell it can travel through its periodic image, by a closed row of displaced atoms or by leaving a part of itself behind, which is no lone defect's route. Such forms, and the hops whose proposed paths do so, were set aside. ", "r²SCAN": 3.0, "PBEsol": 2.96, "RPBE": 2.96}, {"member": "Ir (fcc)", "r²SCAN": 2.97, "PBEsol": 3.11, "RPBE": 2.72}, {"member": "Pt (fcc)"}]}, {"quantity": "segregation energy of the lowest state, in eV (negative where it's bound)", "methods_and_checks": [{"for": ["Al (fcc)"], "about": "r²SCAN forms and saddles in the DFT code, from a learned potential's search, with the other methods as single points on those structures, scaled to their own lattices. They're at 0 K, with one defect in a small periodic cell. Each activation energy counts from the lowest state in its own cell, so a boundary that binds the mover can have a higher one than the crystal and still carry more. H, B, C, N and O were made to travel only as interstitials. This sort missed its lab check, of activation energies in metals. Differences between guests in one metal were off by 0.41 eV, or 148% of their measured size. Differences between metals' self-diffusion were off by 0.50 eV, or 54% of their measured size. Most guests' measurements are of the triple product, which includes segregation, and were compared with the route's top over the guest in the perfect crystal. The median of three of our higher-energy boundaries stood for a polycrystal. Each was taken in its easiest direction, though a real polycrystal needs the harder ones too. The perfect crystal's energy, from which a segregation energy counts, is corrected to a cell of 256 sites, by r²SCAN's change there, in every method. Ti in Al still feels its images in these cells. "}, {"for": ["Cu (fcc)", "Mo (bcc)", "Rh (fcc)", "W (bcc)", "Ir (fcc)"], "about": "r²SCAN forms and saddles in the DFT code, from a learned potential's search, with the other methods as single points on those structures, scaled to their own lattices. They're at 0 K, with one defect in a small periodic cell. Each activation energy counts from the lowest state in its own cell, so a boundary that binds the mover can have a higher one than the crystal and still carry more. H, B, C, N and O were made to travel only as interstitials. This sort missed its lab check, of activation energies in metals. Differences between guests in one metal were off by 0.41 eV, or 148% of their measured size. Differences between metals' self-diffusion were off by 0.50 eV, or 54% of their measured size. Most guests' measurements are of the triple product, which includes segregation, and were compared with the route's top over the guest in the perfect crystal. The median of three of our higher-energy boundaries stood for a polycrystal. Each was taken in its easiest direction, though a real polycrystal needs the harder ones too."}, {"for": ["Pt (fcc)"], "about": "Each activation energy counts from the lowest state in its own cell, so a boundary that binds the mover can have a higher one than the crystal and still carry more. H, B, C, N and O were made to travel only as interstitials. This sort missed its lab check, of activation energies in metals. Differences between guests in one metal were off by 0.41 eV, or 148% of their measured size. Differences between metals' self-diffusion were off by 0.50 eV, or 54% of their measured size. Most guests' measurements are of the triple product, which includes segregation, and were compared with the route's top over the guest in the perfect crystal. The median of three of our higher-energy boundaries stood for a polycrystal. Each was taken in its easiest direction, though a real polycrystal needs the harder ones too."}], "members": [{"member": "Al (fcc)", "note": "For Ti in place of Al, with one Al vacancy, at the boundary: its highest hop along [001] moves 4 atoms at once, by 7.1 Å in all, in a cell only 8.9 Å wide, so its barrier may depend on that width.", "r²SCAN": -0.19, "PBEsol": -0.12, "RPBE": -0.11}, {"member": "Cu (fcc)", "r²SCAN": -0.39, "PBEsol": -0.4, "RPBE": -0.29}, {"member": "Mo (bcc)", "r²SCAN": 0.05, "PBEsol": 0.06, "RPBE": 0.05}, {"member": "Rh (fcc)", "r²SCAN": -0.07, "PBEsol": -0.08, "RPBE": -0.06}, {"member": "W (bcc)", "note": "For Ti in place of W, with one W vacancy, at the boundary: in this narrow cell it can travel through its periodic image, by a closed row of displaced atoms or by leaving a part of itself behind, which is no lone defect's route. Such forms, and the hops whose proposed paths do so, were set aside. For Ti as an interstitial, or on a site beside an interstitial W atom, at the boundary: in this narrow cell it can travel through its periodic image, by a closed row of displaced atoms or by leaving a part of itself behind, which is no lone defect's route. Such forms, and the hops whose proposed paths do so, were set aside. ", "r²SCAN": -0.09, "PBEsol": 0.0, "RPBE": -0.06}, {"member": "Ir (fcc)", "r²SCAN": -0.12, "PBEsol": -0.12, "RPBE": -0.11}, {"member": "Pt (fcc)"}]}, {"quantity": "activation energy in the easiest direction less the perfect crystal's, in eV", "methods_and_checks": [{"for": ["Al (fcc)", "Cu (fcc)", "Mo (bcc)", "Rh (fcc)", "W (bcc)", "Ir (fcc)"], "about": "r²SCAN forms and saddles in the DFT code, from a learned potential's search, with the other methods as single points on those structures, scaled to their own lattices. They're at 0 K, with one defect in a small periodic cell. Each activation energy counts from the lowest state in its own cell, so a boundary that binds the mover can have a higher one than the crystal and still carry more. H, B, C, N and O were made to travel only as interstitials. This sort missed its lab check, of activation energies in metals. Differences between guests in one metal were off by 0.41 eV, or 148% of their measured size. Differences between metals' self-diffusion were off by 0.50 eV, or 54% of their measured size. Most guests' measurements are of the triple product, which includes segregation, and were compared with the route's top over the guest in the perfect crystal. The median of three of our higher-energy boundaries stood for a polycrystal. Each was taken in its easiest direction, though a real polycrystal needs the harder ones too."}, {"for": ["Pt (fcc)"], "about": "Each activation energy counts from the lowest state in its own cell, so a boundary that binds the mover can have a higher one than the crystal and still carry more. H, B, C, N and O were made to travel only as interstitials. This sort missed its lab check, of activation energies in metals. Differences between guests in one metal were off by 0.41 eV, or 148% of their measured size. Differences between metals' self-diffusion were off by 0.50 eV, or 54% of their measured size. Most guests' measurements are of the triple product, which includes segregation, and were compared with the route's top over the guest in the perfect crystal. The median of three of our higher-energy boundaries stood for a polycrystal. Each was taken in its easiest direction, though a real polycrystal needs the harder ones too."}], "members": [{"member": "Al (fcc)", "note": "For Ti in place of Al, with one Al vacancy, at the boundary: its highest hop along [001] moves 4 atoms at once, by 7.1 Å in all, in a cell only 8.9 Å wide, so its barrier may depend on that width.", "r²SCAN": -0.8, "PBEsol": -0.97, "RPBE": -0.83}, {"member": "Cu (fcc)", "r²SCAN": -0.84, "PBEsol": -0.96, "RPBE": -0.77}, {"member": "Mo (bcc)", "r²SCAN": -2.09, "PBEsol": -1.86, "RPBE": -1.76}, {"member": "Rh (fcc)", "r²SCAN": -1.72, "PBEsol": -2.01, "RPBE": -1.63}, {"member": "W (bcc)", "note": "For Ti in place of W, with one W vacancy, at the boundary: in this narrow cell it can travel through its periodic image, by a closed row of displaced atoms or by leaving a part of itself behind, which is no lone defect's route. Such forms, and the hops whose proposed paths do so, were set aside. For Ti as an interstitial, or on a site beside an interstitial W atom, at the boundary: in this narrow cell it can travel through its periodic image, by a closed row of displaced atoms or by leaving a part of itself behind, which is no lone defect's route. Such forms, and the hops whose proposed paths do so, were set aside. ", "r²SCAN": -2.58, "PBEsol": -2.33, "RPBE": -2.02}, {"member": "Ir (fcc)", "r²SCAN": -1.46, "PBEsol": -1.68, "RPBE": -1.43}, {"member": "Pt (fcc)"}]}, {"quantity": "activation energy of that mover's dilute flux in the easiest direction less the perfect crystal's, in eV (with the segregation energy counted)", "methods_and_checks": [{"for": ["Al (fcc)"], "about": "r²SCAN forms and saddles in the DFT code, from a learned potential's search, with the other methods as single points on those structures, scaled to their own lattices. They're at 0 K, with one defect in a small periodic cell. Each activation energy counts from the lowest state in its own cell, so a boundary that binds the mover can have a higher one than the crystal and still carry more. H, B, C, N and O were made to travel only as interstitials. This sort missed its lab check, of activation energies in metals. Differences between guests in one metal were off by 0.41 eV, or 148% of their measured size. Differences between metals' self-diffusion were off by 0.50 eV, or 54% of their measured size. Most guests' measurements are of the triple product, which includes segregation, and were compared with the route's top over the guest in the perfect crystal. The median of three of our higher-energy boundaries stood for a polycrystal. Each was taken in its easiest direction, though a real polycrystal needs the harder ones too. The perfect crystal's energy, from which a segregation energy counts, is corrected to a cell of 256 sites, by r²SCAN's change there, in every method. Ti in Al still feels its images in these cells. "}, {"for": ["Cu (fcc)", "Mo (bcc)", "Rh (fcc)", "W (bcc)", "Ir (fcc)"], "about": "r²SCAN forms and saddles in the DFT code, from a learned potential's search, with the other methods as single points on those structures, scaled to their own lattices. They're at 0 K, with one defect in a small periodic cell. Each activation energy counts from the lowest state in its own cell, so a boundary that binds the mover can have a higher one than the crystal and still carry more. H, B, C, N and O were made to travel only as interstitials. This sort missed its lab check, of activation energies in metals. Differences between guests in one metal were off by 0.41 eV, or 148% of their measured size. Differences between metals' self-diffusion were off by 0.50 eV, or 54% of their measured size. Most guests' measurements are of the triple product, which includes segregation, and were compared with the route's top over the guest in the perfect crystal. The median of three of our higher-energy boundaries stood for a polycrystal. Each was taken in its easiest direction, though a real polycrystal needs the harder ones too."}, {"for": ["Pt (fcc)"], "about": "Each activation energy counts from the lowest state in its own cell, so a boundary that binds the mover can have a higher one than the crystal and still carry more. H, B, C, N and O were made to travel only as interstitials. This sort missed its lab check, of activation energies in metals. Differences between guests in one metal were off by 0.41 eV, or 148% of their measured size. Differences between metals' self-diffusion were off by 0.50 eV, or 54% of their measured size. Most guests' measurements are of the triple product, which includes segregation, and were compared with the route's top over the guest in the perfect crystal. The median of three of our higher-energy boundaries stood for a polycrystal. Each was taken in its easiest direction, though a real polycrystal needs the harder ones too."}], "members": [{"member": "Al (fcc)", "note": "For Ti in place of Al, with one Al vacancy, at the boundary: its highest hop along [001] moves 4 atoms at once, by 7.1 Å in all, in a cell only 8.9 Å wide, so its barrier may depend on that width.", "r²SCAN": -0.99, "PBEsol": -1.09, "RPBE": -0.94}, {"member": "Cu (fcc)", "r²SCAN": -1.23, "PBEsol": -1.35, "RPBE": -1.06}, {"member": "Mo (bcc)", "r²SCAN": -2.04, "PBEsol": -1.8, "RPBE": -1.71}, {"member": "Rh (fcc)", "r²SCAN": -1.79, "PBEsol": -2.09, "RPBE": -1.69}, {"member": "W (bcc)", "note": "For Ti in place of W, with one W vacancy, at the boundary: in this narrow cell it can travel through its periodic image, by a closed row of displaced atoms or by leaving a part of itself behind, which is no lone defect's route. Such forms, and the hops whose proposed paths do so, were set aside. For Ti as an interstitial, or on a site beside an interstitial W atom, at the boundary: in this narrow cell it can travel through its periodic image, by a closed row of displaced atoms or by leaving a part of itself behind, which is no lone defect's route. Such forms, and the hops whose proposed paths do so, were set aside. ", "r²SCAN": -2.66, "PBEsol": -2.33, "RPBE": -2.08}, {"member": "Ir (fcc)", "r²SCAN": -1.58, "PBEsol": -1.8, "RPBE": -1.54}, {"member": "Pt (fcc)"}]}]}